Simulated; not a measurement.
{"film": "amorphous In–Ga–Zn oxide (In:Ga:Zn = 2:1:2)", "defect": "one added F", "series": "Added F atoms in amorphous In–Ga–Zn oxide (In:Ga:Zn = 2:1:2), from site to site", "method": "Plane-wave PAW DFT in our DFT code, at the one k-point (¼, ¼, ¼) and at the film's own fixed lattice. r²SCAN found the structures, with the middle of a smooth cutoff at 330 eV in the searches and then at 540 eV. HSE06, DD-PBE0 and HISS are single points at those structures, at 510 eV. DD-PBE0 has 1/ε∞ = 0.265 of exact exchange, by the film's calculated ε∞, and HISS is a double range-separated hybrid. An even number of electrons was relaxed without spin, and then tested for a lower magnetic state in r²SCAN, but not in the hybrids. \"HSE06, relaxed\" is no single point, but has each structure converged again in HSE06. At each charge DFT relaxed starting structures about the site. Where a first round of those gave a form of the wanted sort, with an even number of electrons, a learned potential proposed more. The lowest form of that sort was taken, which needn't be the lowest in the cell. Where hops were searched, it then settled, step by step, into any lower minimum that it reaches with its charge kept, either over less than 0.2 eV or, if that minimum is no hop away, by a way no higher than its lowest hop. The film wasn't annealed about it. Only the ion F⁻ was searched, between the film's atoms or in the place of an O that it pushes out. The first starts lay within about 3.5 Å of the chosen O, and were followed wherever they relaxed to. A hop moves the defect by over 1.5 Å, or changes which anions are bonded to each other. It keeps its charge all the way, and in r²SCAN has a barrier back of at least 0.15 eV. Ways on which the charge leaves for a band weren't aimed at, and don't count. A move of under 2.5 Å counts only if the ion both loses a metal and gains one. Changing places with an O was hardly searched. A hop may only cross the void that it's in, and leaving that can take several times as much, so the lowest doesn't show how mobile it is. A hop's barrier is r²SCAN's highest saddle over the start, with no zero-point energy or correction for images. Where it has several, those within 0.1 eV of that one were tested too, and some lower ones, as where its prefactor is large. Its rate adds the waiting time over any of them that lengthens the wait by a quarter or more in some method. An untested one may still be the slowest. A rate is along that one way, and counts no time in any minimum but the start. A hop's end may fall further. A single hop may be undone, so these aren't the activation energies of diffusion. Climbing-image nudged elastic bands (NEBs) ran towards the likeliest neighbouring minima. A saddle was sought at each hump, and any that converged was relaxed down both sides, until saddles, or NEBs with no hump, joined the two ends, or a few rounds had run. The lowest hops found are given, with each sort of end in turn. Rates are from harmonic transition-state theory with quantum modes and no thermal expansion, times Skodje and Truhlar's tunnelling factor for a parabolic barrier. A prefactor is one saddle's rate divided by exp(−barrier/kT), so it includes the zero-point energy, which the barrier leaves out. Every method's rate has r²SCAN's prefactor, in which any other mode within 15 cm⁻¹ of zero counts as 15. The modes are the whole cell's, at the lower cutoff. Structures and charges are r²SCAN's. A way that was still unjoined after a few rounds of NEBs was dropped, unless those put it under every joined hop, in which case more were run. In, Ga and Zn count as bonded to O, F or N within 2.65, 2.35 and 2.5 Å, and to Cl within 0.35 more. Two anions are bonded within 2.1 Å, or 2.3 with Cl. A metal's count of O leaves out an added O₂. Its bond to O is broken or made if it passes that length by 0.15 Å on both sides.", "film's_making": "The film is modelled by 7 cubic, periodic and stoichiometric cells of 161 atoms, with no surface and no hydrogen of their own. A learned potential cooled each from a melt, at 10 K/ps from 1,900 to 700 K, at no pressure. 1 more of this film's cells was dropped for beginning to crystallise. r²SCAN relaxed the cells to zero pressure, though a cube keeps a shear stress of about 1 GPa, and aged them: it put a vacancy (neutral, and +2) or a proton at each O, or a hydride beside each metal atom, relaxed, undid that and relaxed again, and kept any form that was over 0.04 eV lower with no O–O or metal–metal bond. A wider search can still find lower ones. A sputtered or ALD film isn't made so, and its structure may differ.", "known_errors": "At 14 sites of seven such defects in two compositions, r²SCAN's search was repeated with about twice the starts and paths. Two, of F and Cl in an O's place, found lower starts and hadn't ended. Of the others' 14 lowest barriers, eight stayed within 0.05 eV, and six fell, by 3 to 23%, so a lower hop is often missed. Converged again in cells four times as large, in r²SCAN at the lower cutoff, 13 barriers moved by 0.06 eV (root mean square; 4% of their mean), and one of them by about 20%. Another, which moves 26 atoms, didn't converge there. At the same structures, 94 r²SCAN barriers, none of them O₂'s, differed in VASP by 0.05 eV (root mean square; 4% of their mean), and the oxide ion's by 9%. Against the RPA at the same structures, 131 barriers of F, Cl, N₂ and the oxide ion differed by 8% in r²SCAN, 4% in HSE06, 5% in DD-PBE0 and 14% in HISS (root mean squares, over their mean of 1.3 eV). These defects' prefactors weren't tested, and nor was the harmonic approximation.", "lab_check": "We know of no measured barrier or rate that is surely this defect's, so these values are unchecked.", "cell": {"atoms": "In28 Ga14 Zn28 O91", "side_Å": 12.82, "film's_density_g/cm³": 6.03}, "site": "cell 6, site 87, an O that was chosen at random, apart from its cell's others", "charges": [{"charge": "−1", "start": {"it_is": "a fluoride ion", "its_anions": [{"atom": "F", "its_metals_(and_how_many_O_each_has)": "Zn at 2.06 Å (4 O), Zn at 2.09 Å (4 O), In at 2.37 Å (5 O)", "Bader_charge_e": -0.8}]}, "search": "21 relaxations at neighbouring places, 20 NEBs and 23 saddles, some of which may be the same", "hops": [{"hop": "F moves to another place", "its_move_Å": 2.47, "its_metals": {"kept": "Zn", "lost": "InZn", "gained": "GaZn"}, "saddles_on_the_way": 1, "film's_change": {"furthest_move": "F by 2.47 Å", "move_over_0.5_Å": "1 F, 4 O and 1 Zn", "bonds_broken": "2 In–O, 1 Ga–O and 1 Zn–O", "bonds_made": "1 In–O"}, "saddle": {"its_unstable_mode_moves_most": "F", "its_anions": [{"atom": "F", "its_metals_(and_how_many_O_each_has)": "Zn at 2.05 Å (3 O)", "Bader_charge_e": -0.82}], "atoms_within_3.5_Å_of_the_moving_F_xyz": "F 0.00 0.00 0.00; Zn 0.94 0.41 -1.77; Ga -1.86 1.12 1.14; O 0.23 -1.38 -2.17; O -0.49 2.32 1.18; In 0.93 -2.45 -0.55; O -1.19 -0.08 2.41; Zn 0.73 1.23 2.36; O 1.58 2.06 -1.00; Zn -1.60 -1.77 1.69; O 0.16 -2.70 1.34; Ga 0.19 3.04 -0.38; O -2.38 -2.04 -0.01; O -3.01 1.02 -0.27; O 1.95 -0.28 2.63; In -1.87 -1.85 -1.99; Zn -2.24 1.65 -2.00", "imaginary_wavenumber_cm⁻¹": 130}, "end": {"it_is": "a fluoride ion", "its_anions": [{"atom": "F", "its_metals_(and_how_many_O_each_has)": "Ga at 2.08 Å (4 O), Zn at 2.11 Å (3 O), Zn at 2.27 Å (4 O)", "Bader_charge_e": -0.82}]}, "end_over_the_start_eV": {"r²SCAN": 0.6, "HSE06": 0.45, "DD-PBE0": 0.43, "HISS": 0.25, "HSE06, relaxed": 0.45}, "barrier_eV": {"r²SCAN": 0.94, "HSE06": 0.81, "DD-PBE0": 0.8, "HISS": 0.65, "HSE06, relaxed": 0.8}, "barrier's_range_across_methods": {"eV": 0.29, "percent_of_their_mean": 36}, "zero-point_change_eV": 0.04, "rates": {"100 °C": {"prefactor_THz": 20.0, "log10_of_the_rate_per_second": {"r²SCAN": 0.7, "HSE06": 2.3, "DD-PBE0": 2.5, "HISS": 4.5, "HSE06, relaxed": 2.5}, "range_in_decades": 3.9}, "250 °C": {"prefactor_THz": 27.0, "log10_of_the_rate_per_second": {"r²SCAN": 4.4, "HSE06": 5.6, "DD-PBE0": 5.8, "HISS": 7.2, "HSE06, relaxed": 5.7}, "range_in_decades": 2.8}, "400 °C": {"prefactor_THz": 31.0, "log10_of_the_rate_per_second": {"r²SCAN": 6.5, "HSE06": 7.4, "DD-PBE0": 7.5, "HISS": 8.6, "HSE06, relaxed": 7.5}, "range_in_decades": 2.1}}}, {"hop": "F moves to another place", "its_move_Å": 3.07, "its_metals": {"kept": "Zn", "lost": "InZn", "gained": "InZn"}, "saddles_on_the_way": 1, "film's_change": {"furthest_move": "F by 3.07 Å", "move_over_0.5_Å": "1 F"}, "saddle": {"its_unstable_mode_moves_most": "F", "its_anions": [{"atom": "F", "its_metals_(and_how_many_O_each_has)": "Zn at 1.96 Å (4 O), Zn at 2.28 Å (4 O), Zn at 2.43 Å (4 O), In at 2.52 Å (5 O), In at 2.65 Å (5 O)", "Bader_charge_e": -0.81}], "atoms_within_3.5_Å_of_the_moving_F_xyz": "F 0.00 0.00 0.00; Zn -0.01 -0.66 1.84; Zn -1.71 0.08 -1.50; O 0.08 -0.62 -2.26; O 0.89 1.58 1.61; Zn 0.30 -2.20 -0.98; In 0.28 2.49 -0.30; O -0.47 -2.41 0.89; In 2.12 -0.08 -1.59; O -1.73 1.92 -0.75; O 1.76 -0.99 2.49; O 2.20 1.99 -1.22; Zn 2.60 0.68 1.91; O 3.44 0.12 0.19; O 2.15 -2.23 -1.53", "imaginary_wavenumber_cm⁻¹": 105}, "end": {"it_is": "a fluoride ion", "its_anions": [{"atom": "F", "its_metals_(and_how_many_O_each_has)": "Zn at 2.04 Å (4 O), Zn at 2.07 Å (4 O), In at 2.13 Å (5 O)", "Bader_charge_e": -0.8}]}, "end_over_the_start_eV": {"r²SCAN": 0.8, "HSE06": 0.79, "DD-PBE0": 0.78, "HISS": 0.76, "HSE06, relaxed": 0.79}, "barrier_eV": {"r²SCAN": 0.99, "HSE06": 1.02, "DD-PBE0": 1.03, "HISS": 1.1, "HSE06, relaxed": 1.01}, "barrier's_range_across_methods": {"eV": 0.11, "percent_of_their_mean": 10}, "zero-point_change_eV": -0.01, "rates": {"100 °C": {"prefactor_THz": 13.0, "log10_of_the_rate_per_second": {"r²SCAN": -0.3, "HSE06": -0.7, "DD-PBE0": -0.8, "HISS": -1.7, "HSE06, relaxed": -0.6}, "range_in_decades": 1.5}, "250 °C": {"prefactor_THz": 13.0, "log10_of_the_rate_per_second": {"r²SCAN": 3.6, "HSE06": 3.2, "DD-PBE0": 3.2, "HISS": 2.5, "HSE06, relaxed": 3.3}, "range_in_decades": 1.0}, "400 °C": {"prefactor_THz": 13.0, "log10_of_the_rate_per_second": {"r²SCAN": 5.7, "HSE06": 5.4, "DD-PBE0": 5.4, "HISS": 4.9, "HSE06, relaxed": 5.5}, "range_in_decades": 0.8}}}], "barriers_of_the_other_hops_that_were_found,_in_r²SCAN_at_the_lower_cutoff_eV": [1.24, 2.39, 2.57]}], "note_on_the_runs": "A run of rough relaxations has up to four, with the time of all and the steps of the longest.", "run_times": ["rough r²SCAN relaxations of a search, in our DFT code, 6 runs (162 atoms): 187 to 659 s each on 4 vCPUs (AMD EPYC).", "rough r²SCAN bands, with their saddles and descents, in our DFT code, 20 runs (162 atoms): 448 to 9,502 s each on 4 vCPUs (AMD EPYC, Intel Xeon).", "r²SCAN saddle search and single point, in our DFT code, 2 runs (162 atoms): 282 to 432 s each on 8 vCPUs (AMD EPYC, Intel Xeon).", "single points in HSE06, DD-PBE0, HISS, with the search for lower states, in our DFT code, 2 runs (162 atoms): 610 to 1,328 s each on 16 vCPUs (AMD EPYC, Intel Xeon).", "HSE06 saddle search and single point, in our DFT code, 2 runs (162 atoms): 935 to 1,288 s each on 16 vCPUs (Intel Xeon).", "r²SCAN relaxation and single point, in our DFT code, 2 runs (162 atoms): 183 to 379 s each on 8 vCPUs (AMD EPYC, Intel Xeon).", "HSE06 relaxation and single point, in our DFT code, 2 runs (162 atoms): 24 to 28 s each on one H100.", "the whole cell's rough r²SCAN force constants, by finite differences, in our DFT code, 3 runs (162 atoms): 203 to 277 s each on one H100.", "single points in HSE06, DD-PBE0, HISS, with the search for lower states, in our DFT code, 2 runs (162 atoms): 42 to 49 s each on one H100."]}